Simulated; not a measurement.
{"material": "P-6m2 GaSe(0001) on R3m MoS₂(0001)", "family": "junctions of semiconductors and insulators", "design": {"substrate": "MoS2 R3m", "film": "GaSe", "fit": 1}, "method": "One abrupt interface between two stoichiometric slabs in vacuum, at 0 K, with the film strained to the substrate. Indices are on the axes of each space group's standard setting. Each crystal was relaxed beforehand in r²SCAN+rVV10 in VASP. The learned potential PET-MAD ranked its faces and endings, and with D3 chose the arrangement, and but for magnetic metals and some other magnets set the film's thinning and inner displacements and each slab's far face, which DFT holds as they are. r²SCAN+rVV10 in our DFT code (PAW, 480 eV, dipole correction) relaxed up to 6 Å on each side of the interface, and the same atoms of each slab alone, for up to three pairs of endings. The values are those of the pair with the highest work of separation less the cost of its two cuts, which is the potential's less what the bare slabs gain in DFT. Band edges are those of the unstrained bulk crystals in HSE06, plus any spin–orbit shift from r²SCAN in VASP, lined up by the atoms' potentials in each slab's middle, and followed to the interface along any field there.", "check_against_measurements": {"summary": "The valence offsets were compared with published measurements on 103 pairs, whatever face was measured, and the conduction offsets on 40, many of them derived from measured gaps. They were 0.91 and 0.93 eV off (root mean square). Half of the valence offsets were within 0.38 eV, but 19 missed by over 1 eV, and the worst by 3.9 eV. Sorted afterwards, those with a face that is said to be made neutral by a partly filled plane, or with a warning of a field, did no better than predicting no change, and those with a gap of over 6 eV were about 1.2 eV off. The work and the dipole are unchecked. About a fifth of the library was added after this comparison: most of its magnets, ordered alloys and semimetals, every crystal of over 24 atoms, and those with Pr, Nd or a noble gas.", "properties": {"valence offset": {"bar": "missed, with a mean error in a change of 0.92 eV, against a bar of 0.35 and 1.76 for predicting no change", "least_change_taken_as_resolved": "0.95 eV"}, "conduction offset": {"bar": "missed, with a mean error in a change of 0.70 eV, against a bar of 0.35 and 1.42 for predicting no change", "least_change_taken_as_resolved": "0.95 eV"}}}, "known_limit": "Our DFT code often warns that a k-mesh, which is shifted off Γ, lacks the crystal's symmetry. For 107 bulk crystals with that warning, the HSE06 gaps were within 0.1 eV of VASP's. Its effect on the slabs is untested.", "warnings": ["Nothing tests how far the two crystals would react in time, or whether this interface could be grown. Other faces, endings or oxygen contents can give very different values."], "substrate": {"formula": "MoS2", "space_group": "R3m", "lattice_lengths_A": [3.178, 3.178, 18.608], "face": "(0001)", "cells_in_the_ending": 1, "outer_planes_before_relaxing": "S, Mo at 1.6 Å", "on_the_relaxed_bare_face": "each element's outermost atom lies at a depth of 0.0 Å for S and 1.6 Å for Mo", "hse06_gap_eV": 1.41, "r2scan_rvv10_gap_without_spin_orbit_coupling_eV": 1.02, "spin_orbit_coupling_included": true, "bare_ionisation_energy_eV": 5.74, "bare_electron_affinity_eV": 4.33}, "film": {"formula": "GaSe", "space_group": "P-6m2", "lattice_lengths_A": [3.76, 3.76, 16.028], "face": "(0001)", "cells_in_the_ending": 1, "outer_planes_before_relaxing": "Se, Ga at 1.2 Å", "on_the_relaxed_bare_face": "each element's outermost atom lies at a depth of 0.0 Å for Se and 1.2 Å for Ga", "note": "The lattice lengths are the unstrained crystal's, and the bare levels the strained film's.", "hse06_gap_eV": 1.78, "r2scan_rvv10_gap_without_spin_orbit_coupling_eV": 1.39, "spin_orbit_coupling_included": true, "bare_ionisation_energy_eV": 5.37, "bare_electron_affinity_eV": 3.59}, "fit": "3 cells of GaSe(0001) on 4 of MoS₂(0001), with [1-100] along [1-210], in 35.0 Å² and 96 atoms; the film is strained by −2.4% and −2.4% in the plane and +1.7% along its normal", "values": {"valence_offset_eV": 0.28, "conduction_offset_eV": 0.65, "work_of_separation_J_per_m2": 0.27, "shortest_distance_across_A": 3.54, "interface_dipole_eV": -0.08, "alignment": "staggered (type II), with the lower conduction edge in MoS₂ and the higher valence edge in GaSe"}, "standard_errors": {"valence_offset_eV": 0.01, "conduction_offset_eV": 0.01, "shortest_distance_across_A": 0.02}, "definitions": {"valence_offset_eV": "The film's valence edge less the substrate's.", "conduction_offset_eV": "The film's conduction edge less the substrate's.", "work_of_separation_J_per_m2": "The energy to part the interface into two relaxed slabs, with the film still strained.", "shortest_distance_across_A": "The shortest distance between an atom of the substrate and one of the film.", "interface_dipole_eV": "How far joining raises the film's levels against the substrate's, from where a common vacuum level puts them.", "standard_errors": "Rough allowances for tied endings, a field in a slab, charge in r²SCAN's bands or a semimetal's gap on the k-mesh. They aren't statistical, and leave out the method's own error."}, "search": ["the learned potential PET-MAD, with D3's dispersion, relaxed 32 placings of 2 pairs of endings, and has a work of separation of 0.33 J/m² for this one", "MoS₂ ends, before relaxing and in one cell of its face, in S, Mo at 1.6 Å", "GaSe ends, before relaxing and in one cell of its face, in Se, Ga at 1.2 Å"], "other_endings": ["in the same DFT with GaSe ending in another arrangement of the same planes, which ranks 0.00 J/m² behind: valence offset +0.30 eV, conduction offset +0.67 eV, dipole −0.07 eV and work of separation 0.26 J/m², with a bare ionisation energy of 5.37 eV for GaSe and Se–S nearest across (its joined cell's furthest atom, of S, moved 0.08 Å)", "another pair of endings ties with the first, in this ranking or in the potential's alone, so its values could have come first"], "bonding": "shortest distance across 3.54 Å (Se–S, the film's atom first); contacts within 1.17 times their covalent radii and 0.7 Å of both atoms' shortest: none", "structure": {"cell_A": [[6.355, 0.0, 0.0], [-3.178, 5.504, 0.0], [0.0, 0.0, 69.12]], "symbols": "S Mo S S Mo S S Mo S S Mo S S Mo S S Mo S S Mo S S Mo S S Mo S S Mo S S Mo S S Mo S S Mo S S Mo S S Mo S S Mo S Se Ga Ga Se Se Ga Ga Se Se Ga Ga Se Se Ga Ga Se Se Ga Ga Se Se Ga Ga Se Se Ga Ga Se Se Ga Ga Se Se Ga Ga Se Se Ga Ga Se Se Ga Ga Se Se Ga Ga Se", "substrate_atoms": 48, "positions_from_the_learned_potential_A": [[1.59, 0.93, 7.45], [1.59, 2.76, 9.01], [1.59, 0.93, 10.56], [-0.0, 0.0, 13.6], [-0.0, 1.83, 15.15], [0.0, 0.0, 16.7], [-0.0, 1.83, 19.8], [1.59, 0.92, 21.35], [0.0, 1.83, 22.91], [1.59, 0.91, 25.94], [1.59, 2.74, 27.49], [1.59, 0.91, 29.05], [-0.0, 3.68, 7.45], [3.18, 0.01, 9.01], [-0.0, 3.68, 10.56], [4.77, 2.75, 13.6], [-1.59, 4.59, 15.15], [-1.59, 2.75, 16.7], [-1.59, 4.59, 19.8], [-0.0, 3.67, 21.35], [-1.59, 4.59, 22.91], [0.0, 3.66, 25.94], [0.01, 5.5, 27.49], [-0.0, 3.67, 29.05], [4.76, 0.93, 7.45], [-1.59, 2.76, 9.01], [4.76, 0.93, 10.56], [3.18, 0.0, 13.6], [3.18, 1.83, 15.15], [3.18, 0.0, 16.7], [3.18, 1.83, 19.8], [4.77, 0.92, 21.35], [3.18, 1.83, 22.91], [4.77, 0.91, 25.94], [4.77, 2.74, 27.49], [4.78, 0.91, 29.05], [3.18, 3.68, 7.45], [-0.0, 0.01, 9.01], [3.18, 3.68, 10.56], [1.59, 2.75, 13.6], [1.59, 4.59, 15.15], [1.59, 2.75, 16.7], [1.59, 4.59, 19.8], [3.18, 3.67, 21.35], [1.59, 4.59, 22.91], [3.18, 3.66, 25.94], [-3.17, 5.49, 27.49], [3.18, 3.65, 29.05], [1.66, 4.54, 61.67], [-2.58, 4.54, 60.47], [-2.58, 4.54, 58.04], [1.66, 4.54, 56.84], [-2.58, 4.53, 53.52], [2.72, 2.7, 52.32], [2.72, 2.7, 49.89], [-2.58, 4.54, 48.7], [1.66, 4.54, 45.37], [-2.58, 4.53, 44.17], [-2.58, 4.54, 41.74], [1.66, 4.54, 40.55], [-2.58, 4.53, 37.23], [2.72, 2.7, 36.03], [2.72, 2.7, 33.59], [-2.57, 4.54, 32.4], [1.66, 0.87, 61.67], [3.77, 0.87, 60.47], [3.78, 0.87, 58.04], [1.66, 0.87, 56.84], [3.78, 0.87, 53.52], [-0.46, 4.53, 52.32], [-0.46, 4.54, 49.89], [3.77, 0.87, 48.7], [1.66, 0.87, 45.37], [3.78, 0.87, 44.17], [3.77, 0.87, 41.74], [1.66, 0.87, 40.55], [3.78, 0.87, 37.23], [-0.46, 4.53, 36.03], [-0.46, 4.53, 33.6], [3.77, 0.87, 32.41], [-1.52, 2.7, 61.67], [0.6, 2.7, 60.47], [0.6, 2.7, 58.04], [-1.52, 2.7, 56.84], [0.6, 2.7, 53.52], [-0.46, 0.86, 52.32], [-0.46, 0.87, 49.89], [0.6, 2.7, 48.7], [-1.52, 2.7, 45.37], [0.6, 2.7, 44.17], [0.6, 2.7, 41.74], [-1.52, 2.7, 40.55], [0.6, 2.7, 37.23], [-0.46, 0.86, 36.03], [-0.46, 0.87, 33.59], [0.6, 2.7, 32.4]], "relaxed_positions_A": [[1.59, 0.93, 7.45], [1.59, 2.76, 9.01], [1.59, 0.93, 10.56], [0.0, 0.0, 13.6], [0.0, 1.83, 15.15], [0.0, 0.0, 16.7], [0.0, 1.83, 19.8], [1.59, 0.92, 21.35], [0.0, 1.83, 22.91], [1.59, 0.91, 25.94], [1.59, 2.74, 27.49], [1.59, 0.91, 29.05], [-0.0, 3.68, 7.45], [3.18, 0.01, 9.01], [-0.0, 3.68, 10.56], [4.77, 2.75, 13.6], [-1.59, 4.59, 15.15], [-1.59, 2.75, 16.7], [-1.59, 4.59, 19.8], [0.0, 3.67, 21.35], [-1.59, 4.59, 22.91], [0.0, 3.67, 25.94], [0.01, 5.5, 27.49], [-0.0, 3.67, 29.05], [4.76, 0.93, 7.45], [-1.59, 2.76, 9.01], [4.76, 0.93, 10.56], [3.18, 0.0, 13.6], [3.18, 1.83, 15.15], [3.18, 0.0, 16.7], [3.18, 1.83, 19.8], [4.77, 0.92, 21.35], [3.18, 1.83, 22.91], [4.77, 0.91, 25.94], [4.77, 2.74, 27.49], [4.78, 0.91, 29.04], [3.18, 3.68, 7.45], [-0.0, 0.01, 9.01], [3.18, 3.68, 10.56], [1.59, 2.75, 13.6], [1.59, 4.59, 15.15], [1.59, 2.75, 16.7], [1.59, 4.59, 19.8], [3.18, 3.67, 21.35], [1.59, 4.59, 22.91], [3.18, 3.66, 25.94], [-3.17, 5.49, 27.49], [3.18, 3.65, 29.04], [1.66, 4.54, 61.7], [-2.58, 4.53, 60.5], [-2.58, 4.54, 58.06], [1.66, 4.54, 56.87], [-2.58, 4.53, 53.55], [2.72, 2.7, 52.35], [2.72, 2.7, 49.92], [-2.58, 4.54, 48.72], [1.66, 4.53, 45.4], [-2.58, 4.53, 44.2], [-2.58, 4.54, 41.77], [1.66, 4.54, 40.58], [-2.58, 4.53, 37.26], [2.72, 2.7, 36.06], [2.72, 2.7, 33.63], [-2.58, 4.54, 32.44], [1.66, 0.87, 61.7], [3.77, 0.87, 60.5], [3.78, 0.87, 58.06], [1.66, 0.87, 56.87], [3.78, 0.86, 53.55], [-0.46, 4.53, 52.35], [-0.46, 4.54, 49.92], [3.78, 0.87, 48.72], [1.66, 0.87, 45.4], [3.78, 0.87, 44.2], [3.78, 0.87, 41.77], [1.66, 0.87, 40.58], [3.78, 0.86, 37.26], [-0.46, 4.53, 36.06], [-0.46, 4.53, 33.63], [3.77, 0.86, 32.44], [-1.52, 2.7, 61.7], [0.6, 2.7, 60.5], [0.6, 2.7, 58.06], [-1.52, 2.7, 56.87], [0.6, 2.7, 53.55], [-0.46, 0.86, 52.35], [-0.46, 0.87, 49.92], [0.6, 2.7, 48.72], [-1.52, 2.7, 45.4], [0.6, 2.7, 44.2], [0.6, 2.7, 41.77], [-1.52, 2.7, 40.58], [0.6, 2.7, 37.26], [-0.46, 0.86, 36.06], [-0.46, 0.87, 33.63], [0.6, 2.7, 32.44]], "largest_force_eV_per_A": 0.019}, "run_times": ["structure search with the learned potential PET-MAD and D3 (96 atoms): 122 s on 16 vCPUs (AMD EPYC).", "r²SCAN+rVV10 potentials and edges of a bulk crystal in our DFT code, 2 runs (3 to 8 atoms): 5 to 9 s each on 16 vCPUs (AMD EPYC).", "HSE06 band edges of a bulk crystal in our DFT code, 2 runs (3 to 8 atoms): 9 to 17 s each on 16 vCPUs (AMD EPYC).", "r²SCAN+rVV10 relaxation of a slab in our DFT code, 5 runs (48 to 96 atoms): 29 to 371 s each on 16 vCPUs (AMD EPYC).", "r²SCAN+rVV10 single point of a slab in our DFT code, 5 runs (48 to 96 atoms): 15 to 173 s each on 16 vCPUs (AMD EPYC)."]}